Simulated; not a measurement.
{"material": "amorphous Si₆₆Al₂₂Y₁₂ oxynitride with 11% N", "family": "silicate, aluminate and oxynitride glasses", "design": {"Al": 22, "Mg": 0, "Sr": 0, "La": 0, "Y": 12, "Sc": 0, "Ta": 0, "Ti": 0, "nitrogen": 11}, "nominal_atomic_percent": {"Si": 24.14, "Al": 8.04, "Y": 4.39, "O": 56.45, "N": 6.98}, "method": "One small cell of this glass, which a learned potential quenched from the melt. r²SCAN in the DFT code relaxed the atoms without spin, in a cell whose volume the potential had set, and HSE06 was run on the result. A gap lies between a cell's highest filled and lowest empty levels at Γ, so tail and defect states count. The formation energy is from the elements' crystals and O₂ and N₂ molecules, with no correction. The quench is many orders of magnitude faster than any real melt's, and the glass has no hydrogen or pores, so a deposited film may be denser or lighter. This composition may crystallise, unmix or lose nitrogen when it is really melted.", "check_against_measurements": "None of these values has been checked against measurements.", "atoms_in_the_cell": {"Al": 6, "N": 5, "O": 44, "Si": 19, "Y": 3}, "shows_crystalline_order": false, "formation_energy_ev_per_atom": -2.792, "r2scan_gap_ev": 4.357, "hse06_gap_ev": 5.355, "relaxation": {"converged": true, "steps": 7, "energy_change_ev": -0.099, "largest_force_left_ev_per_angstrom": 0.03}, "structure_from_the_learned_potential": {"cubic_cell_side_angstrom": 10.149, "positions_angstrom": {"Al": [[6.798, 1.382, 9.929], [3.267, 9.789, 1.872], [9.731, 5.641, 5.457], [6.511, 8.918, 1.559], [6.293, 5.975, 9.763], [3.569, 9.271, 6.673]], "N": [[8.194, 2.645, 0.095], [3.836, 0.95, 6.44], [6.556, 4.824, 1.015], [5.065, 3.738, 3.09], [4.147, 6.095, 2.096]], "O": [[2.672, 4.369, 8.807], [0.475, 2.283, 2.659], [1.579, 9.824, 2.343], [8.894, 1.048, 8.48], [6.363, 3.258, 5.305], [6.033, 1.59, 8.319], [6.796, 6.189, 3.177], [4.572, 9.514, 8.202], [1.919, 6.859, 8.744], [7.052, 9.896, 0.228], [4.929, 5.556, 4.883], [3.88, 6.069, 7.151], [6.381, 6.886, 6.478], [0.566, 6.596, 6.504], [7.556, 6.92, 8.721], [8.595, 2.295, 5.491], [0.175, 4.205, 4.704], [1.651, 5.822, 1.115], [1.918, 8.849, 6.966], [8.081, 9.383, 5.801], [3.49, 1.83, 9.052], [7.803, 3.161, 2.897], [2.988, 8.361, 0.715], [6.471, 4.778, 8.245], [1.87, 2.077, 4.689], [3.453, 3.685, 1.037], [2.221, 4.271, 3.194], [10.01, 8.261, 8.573], [9.062, 6.743, 4.302], [8.45, 5.12, 6.653], [8.987, 7.202, 1.642], [6.017, 7.448, 0.702], [4.28, 8.136, 5.567], [3.773, 1.277, 2.103], [7.002, 0.912, 3.953], [1.778, 2.57, 7.202], [9.863, 0.56, 0.861], [3.77, 3.467, 5.704], [0.845, 2.485, 9.598], [9.46, 0.054, 3.534], [4.812, 8.917, 2.098], [5.908, 2.284, 1.08], [7.466, 8.658, 3.138], [4.384, 6.344, 9.638]], "Si": [[8.054, 9.827, 4.268], [4.448, 2.69, 1.857], [4.489, 0.982, 8.024], [5.656, 5.303, 2.404], [4.955, 3.951, 4.761], [2.797, 5.001, 1.854], [0.306, 0.676, 2.412], [1.114, 3.256, 3.832], [7.497, 2.434, 4.344], [7.288, 5.945, 7.426], [2.801, 2.19, 5.992], [3.208, 5.858, 8.586], [4.822, 6.707, 5.99], [7.301, 3.366, 1.344], [1.035, 7.672, 7.571], [9.577, 1.7, 9.849], [4.333, 7.434, 1.033], [8.184, 7.047, 3.019], [2.199, 2.818, 8.739]], "Y": [[0.74, 7.645, 0.574], [7.756, 2.941, 7.338], [8.078, 9.112, 7.98]]}}, "structure_relaxed_by_dft": {"cubic_cell_side_angstrom": 10.149, "positions_angstrom": {"Al": [[6.801, 1.374, 9.935], [3.247, 9.786, 1.91], [9.74, 5.634, 5.467], [6.509, 8.92, 1.578], [6.284, 5.978, 9.758], [3.596, 9.268, 6.653]], "N": [[8.183, 2.651, 0.09], [3.831, 0.951, 6.435], [6.549, 4.829, 1.016], [5.069, 3.741, 3.082], [4.147, 6.103, 2.112]], "O": [[2.714, 4.36, 8.763], [0.471, 2.311, 2.662], [1.564, 9.839, 2.379], [8.909, 1.049, 8.495], [6.326, 3.248, 5.293], [6.029, 1.565, 8.331], [6.799, 6.188, 3.181], [4.559, 9.502, 8.206], [1.934, 6.856, 8.739], [7.067, 9.896, 0.252], [4.899, 5.565, 4.853], [3.889, 6.124, 7.138], [6.401, 6.849, 6.439], [0.554, 6.597, 6.521], [7.535, 6.946, 8.689], [8.549, 2.276, 5.489], [0.193, 4.205, 4.704], [1.658, 5.765, 1.105], [1.956, 8.837, 6.948], [8.095, 9.388, 5.8], [3.461, 1.8, 9.038], [7.786, 3.15, 2.894], [2.952, 8.345, 0.757], [6.471, 4.779, 8.259], [1.882, 2.053, 4.667], [3.467, 3.68, 1.031], [2.249, 4.264, 3.203], [10.058, 8.281, 8.574], [9.063, 6.743, 4.322], [8.452, 5.094, 6.675], [8.99, 7.197, 1.662], [6.009, 7.451, 0.704], [4.329, 8.161, 5.531], [3.76, 1.282, 2.13], [6.966, 0.903, 3.954], [1.766, 2.569, 7.186], [9.879, 0.601, 0.869], [3.737, 3.487, 5.699], [0.839, 2.526, 9.579], [9.433, 0.099, 3.533], [4.8, 8.91, 2.089], [5.908, 2.271, 1.086], [7.469, 8.649, 3.154], [4.376, 6.352, 9.645]], "Si": [[8.039, 9.838, 4.268], [4.449, 2.679, 1.858], [4.478, 0.964, 8.019], [5.654, 5.31, 2.411], [4.921, 3.959, 4.755], [2.819, 4.983, 1.862], [0.303, 0.706, 2.427], [1.138, 3.257, 3.837], [7.456, 2.426, 4.334], [7.279, 5.929, 7.426], [2.795, 2.187, 5.982], [3.225, 5.867, 8.573], [4.839, 6.728, 5.965], [7.284, 3.37, 1.34], [1.069, 7.674, 7.561], [9.583, 1.725, 9.858], [4.331, 7.448, 1.047], [8.188, 7.042, 3.046], [2.202, 2.824, 8.72]], "Y": [[0.747, 7.574, 0.587], [7.742, 2.931, 7.327], [8.149, 9.125, 7.972]]}}, "run_times": ["a learned potential's quench at 7 K/ps in LAMMPS, 4 melts to a run, 4 runs (399 to 402 atoms): 3,777 to 5,844 s each on 4 vCPUs (AMD EPYC).", "a learned potential's quench of 6 small cells in LAMMPS (82 atoms): 241 s on 4 vCPUs (AMD EPYC).", "r²SCAN relaxation, 6 runs (77 to 82 atoms): 23 to 87 s each on 16 vCPUs (AMD EPYC, Intel Xeon).", "r²SCAN single point, 6 runs (77 to 82 atoms): 6 to 14 s each on 16 vCPUs (AMD EPYC, Intel Xeon).", "HSE06 single point, 6 runs (77 to 82 atoms): 13 to 30 s each on 16 vCPUs (AMD EPYC, Intel Xeon)."]}